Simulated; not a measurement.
{"series": "Adsorption of the compounds MCl4 on hydroxylated bixbyite Y₂O₃(111), with 3.1 bridging OH per nm²", "what_changes": "the central atom M", "about": "These values are gathered from the members' own records, and the series may have further members that aren't given here. A pair of members is compared in the methods that have both. The methods disagree on it if two put it in opposite orders, each by more than any stated margin, and it's otherwise too close to tell if one is within that margin. Signs are counted likewise. A percentage is null where the mean size is within the margin. Agreement between methods doesn't show that they're right.", "quantities": [{"quantity": "adsorption energy, in eV", "methods_and_checks": ["Plane-wave PAW DFT, with one adsorbate in a periodic slab's cell. A learned potential proposed the poses, r²SCAN+rVV10 relaxed the best, and the other functionals took its lowest structure, which they relaxed again on metals and left as it was elsewhere, so another form may be lower in them. Each value is for the lowest structure found in which the adsorbate stays whole, counted from the clean slab and the free adsorbate, and is negative for binding. A member that reacted in every start, or in effect in its lowest structure, is missing. Reactions weren't searched for and no barrier was calculated, so a member with no remark on a lower product may be only metastable too. Members can also differ in their cell, as each one's coverage shows, and unlike surfaces in their slab's thickness and in how fully they're ended."], "members": [{"member": "SiCl4", "note": "0.5 per nm²; Si bonded to the surface's O at 1.63 Å, hydrogen-bonded; the search also met a lower product of a reaction, at -4.20 eV in r²SCAN+rVV10; its class is unchecked against measurements", "r²SCAN+rVV10": -2.07, "rev-vdW-DF2": -1.8, "RPBE-D3": -1.63, "HSE06-D3": -2.38, "ωB97M-V": -2.11}, {"member": "TiCl4", "note": "0.5 per nm²; Ti bonded to the surface's O at 1.74 Å, hydrogen-bonded; the search also met a lower product of a reaction, at -5.02 eV in r²SCAN+rVV10; its class is unchecked against measurements", "r²SCAN+rVV10": -3.33, "rev-vdW-DF2": -2.87, "RPBE-D3": -2.83, "HSE06-D3": -3.69, "ωB97M-V": -3.45}, {"member": "ZrCl4", "note": "0.5 per nm²; Zr bonded to the surface's O at 2.02 Å, hydrogen-bonded, with 3 Y–O bonds of the slab opened; the search also met a lower product of a reaction, at -5.35 eV in r²SCAN+rVV10; its class is unchecked against measurements", "r²SCAN+rVV10": -3.56, "rev-vdW-DF2": -3.04, "RPBE-D3": -2.76, "HSE06-D3": -3.9, "ωB97M-V": -3.71}, {"member": "HfCl4", "note": "0.5 per nm²; Hf bonded to the surface's O at 2.02 Å, hydrogen-bonded, with 3 Y–O bonds of the slab opened; the search also met a lower product of a reaction, at -5.45 eV in r²SCAN+rVV10; its class is unchecked against measurements", "r²SCAN+rVV10": -3.64, "rev-vdW-DF2": -3.09, "RPBE-D3": -2.79, "HSE06-D3": -3.94, "ωB97M-V": -3.76}], "agreement": {"margin": 0.05, "all methods": {"on_each_member's_sign": {"agree": 4, "disagree": 0}, "on_each_pair's_order": {"agree": 3, "disagree": 1, "too_close_to_tell": 2}}, "rev-vdW-DF2 against r²SCAN+rVV10": {"on_each_member's_sign": {"agree": 4, "disagree": 0}, "on_each_pair's_order": {"agree": 5, "disagree": 0, "too_close_to_tell": 1}, "mean_difference": 0.45, "mean_absolute_difference_as_percent_of_the_mean_size": 14.3, "mean_absolute_difference_in_changes_between_members_as_percent_of_their_mean_size": 18.2}, "RPBE-D3 against r²SCAN+rVV10": {"on_each_member's_sign": {"agree": 4, "disagree": 0}, "on_each_pair's_order": {"agree": 3, "disagree": 1, "too_close_to_tell": 2}, "mean_difference": 0.648, "mean_absolute_difference_as_percent_of_the_mean_size": 20.6, "mean_absolute_difference_in_changes_between_members_as_percent_of_their_mean_size": 31.0}, "HSE06-D3 against r²SCAN+rVV10": {"on_each_member's_sign": {"agree": 4, "disagree": 0}, "on_each_pair's_order": {"agree": 5, "disagree": 0, "too_close_to_tell": 1}, "mean_difference": -0.327, "mean_absolute_difference_as_percent_of_the_mean_size": 10.4, "mean_absolute_difference_in_changes_between_members_as_percent_of_their_mean_size": 4.3}, "ωB97M-V against r²SCAN+rVV10": {"on_each_member's_sign": {"agree": 4, "disagree": 0}, "on_each_pair's_order": {"agree": 5, "disagree": 0, "too_close_to_tell": 1}, "mean_difference": -0.107, "mean_absolute_difference_as_percent_of_the_mean_size": 3.4, "mean_absolute_difference_in_changes_between_members_as_percent_of_their_mean_size": 6.7}}}]}